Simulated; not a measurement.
{"film": "amorphous In–Ga–Zn oxide (In:Ga:Zn = 1:4:1)", "defect": "one added F", "series": "Added F atoms in amorphous In–Ga–Zn oxide (In:Ga:Zn = 1:4:1), from site to site", "method": "Plane-wave PAW DFT in our DFT code, at the one k-point (¼, ¼, ¼) and at the film's own fixed lattice. r²SCAN found the structures, with the middle of a smooth cutoff at 330 eV in the searches and then at 540 eV. HSE06, DD-PBE0 and HISS are single points at those structures, at 510 eV. DD-PBE0 has 1/ε∞ = 0.294 of exact exchange, by the film's calculated ε∞, and HISS is a double range-separated hybrid. An even number of electrons was relaxed without spin, and then tested for a lower magnetic state in r²SCAN, but not in the hybrids. \"HSE06, relaxed\" is no single point, but has each structure converged again in HSE06. At each charge DFT relaxed starting structures about the site. Where a first round of those gave a form of the wanted sort, with an even number of electrons, a learned potential proposed more. The lowest form of that sort was taken, which needn't be the lowest in the cell. Where hops were searched, it then settled, step by step, into any lower minimum that it reaches with its charge kept, either over less than 0.2 eV or, if that minimum is no hop away, by a way no higher than its lowest hop. The film wasn't annealed about it. Only the ion F⁻ was searched, between the film's atoms or in the place of an O that it pushes out. The first starts lay within about 3.5 Å of the chosen O, and were followed wherever they relaxed to. A hop moves the defect by over 1.5 Å, or changes which anions are bonded to each other. It keeps its charge all the way, and in r²SCAN has a barrier back of at least 0.15 eV. Ways on which the charge leaves for a band weren't aimed at, and don't count. A move of under 2.5 Å counts only if the ion both loses a metal and gains one. Changing places with an O was hardly searched. A hop may only cross the void that it's in, and leaving that can take several times as much, so the lowest doesn't show how mobile it is. A hop's barrier is r²SCAN's highest saddle over the start, with no zero-point energy or correction for images. Where it has several, those within 0.1 eV of that one were tested too, and some lower ones, as where its prefactor is large. Its rate adds the waiting time over any of them that lengthens the wait by a quarter or more in some method. An untested one may still be the slowest. A rate is along that one way, and counts no time in any minimum but the start. A hop's end may fall further. A single hop may be undone, so these aren't the activation energies of diffusion. Climbing-image nudged elastic bands (NEBs) ran towards the likeliest neighbouring minima. A saddle was sought at each hump, and any that converged was relaxed down both sides, until saddles, or NEBs with no hump, joined the two ends, or a few rounds had run. The lowest hops found are given, with each sort of end in turn. Rates are from harmonic transition-state theory with quantum modes and no thermal expansion, times Skodje and Truhlar's tunnelling factor for a parabolic barrier. A prefactor is one saddle's rate divided by exp(−barrier/kT), so it includes the zero-point energy, which the barrier leaves out. Every method's rate has r²SCAN's prefactor, in which any other mode within 15 cm⁻¹ of zero counts as 15. The modes are the whole cell's, at the lower cutoff. Structures and charges are r²SCAN's. A way that was still unjoined after a few rounds of NEBs was dropped, unless those put it under every joined hop, in which case more were run. In, Ga and Zn count as bonded to O, F or N within 2.65, 2.35 and 2.5 Å, and to Cl within 0.35 more. Two anions are bonded within 2.1 Å, or 2.3 with Cl. A metal's count of O leaves out an added O₂. Its bond to O is broken or made if it passes that length by 0.15 Å on both sides.", "film's_making": "The film is modelled by 8 cubic, periodic and stoichiometric cells of 174 atoms, with no surface and no hydrogen of their own. A learned potential cooled each from a melt, at 10 K/ps from 1,900 to 700 K, at no pressure. r²SCAN relaxed the cells to zero pressure, though a cube keeps a shear stress of about 1 GPa, and aged them: it put a vacancy (neutral, and +2) or a proton at each O, or a hydride beside each metal atom, relaxed, undid that and relaxed again, and kept any form that was over 0.04 eV lower with no O–O or metal–metal bond. A wider search can still find lower ones. A sputtered or ALD film isn't made so, and its structure may differ.", "known_errors": "At 14 sites of seven such defects in two compositions, r²SCAN's search was repeated with about twice the starts and paths. Two, of F and Cl in an O's place, found lower starts and hadn't ended. Of the others' 14 lowest barriers, eight stayed within 0.05 eV, and six fell, by 3 to 23%, so a lower hop is often missed. Converged again in cells four times as large, in r²SCAN at the lower cutoff, 13 barriers moved by 0.06 eV (root mean square; 4% of their mean), and one of them by about 20%. Another, which moves 26 atoms, didn't converge there. At the same structures, 94 r²SCAN barriers, none of them O₂'s, differed in VASP by 0.05 eV (root mean square; 4% of their mean), and the oxide ion's by 9%. Against the RPA at the same structures, 131 barriers of F, Cl, N₂ and the oxide ion differed by 8% in r²SCAN, 4% in HSE06, 5% in DD-PBE0 and 14% in HISS (root mean squares, over their mean of 1.3 eV). These defects' prefactors weren't tested, and nor was the harmonic approximation.", "lab_check": "We know of no measured barrier or rate that is surely this defect's, so these values are unchecked.", "cell": {"atoms": "In12 Ga48 Zn12 O102", "side_Å": 12.95, "film's_density_g/cm³": 5.53}, "site": "cell 3, site 134, an O that was chosen at random, apart from its cell's others", "charges": [{"charge": "−1", "start": {"it_is": "a fluoride ion", "its_anions": [{"atom": "F", "its_metals_(and_how_many_O_each_has)": "Ga at 1.95 Å (4 O), In at 2.33 Å (4 O), In at 2.38 Å (5 O)", "Bader_charge_e": -0.81}]}, "search": "21 relaxations at neighbouring places, 22 NEBs and 26 saddles, some of which may be the same", "hops": [{"hop": "F moves to another place", "its_move_Å": 4.76, "its_metals": {"kept": "none", "lost": "In2Ga", "gained": "Ga2Zn"}, "saddles_on_the_way": 2, "film's_change": {"furthest_move": "F by 4.76 Å", "move_over_0.5_Å": "1 F", "bonds_broken": "1 Ga–O and 1 Zn–O"}, "saddle": {"its_unstable_mode_moves_most": "F", "its_anions": [{"atom": "F", "its_metals_(and_how_many_O_each_has)": "In at 2.08 Å (6 O), Ga at 2.28 Å (4 O), Ga at 2.31 Å (4 O)", "Bader_charge_e": -0.8}], "atoms_within_3.5_Å_of_the_moving_F_xyz": "F 0.00 0.00 0.00; In -1.88 -0.83 -0.33; Ga 1.23 -1.56 1.13; Ga -0.43 0.73 2.15; O 1.39 0.15 1.91; O -1.29 0.49 -2.10; O -2.04 0.14 1.60; O -0.09 -2.59 0.38; O 2.38 0.48 -1.02; Zn 2.49 1.32 0.74; Ga -0.84 2.30 -1.72; O -2.29 2.27 -0.40; O -0.39 2.57 1.97", "imaginary_wavenumber_cm⁻¹": 134}, "end": {"it_is": "a fluoride ion", "its_anions": [{"atom": "F", "its_metals_(and_how_many_O_each_has)": "Ga at 1.96 Å (5 O), Ga at 2.23 Å (4 O), Zn at 2.33 Å (4 O)", "Bader_charge_e": -0.81}]}, "end_over_the_start_eV": {"r²SCAN": 0.89, "HSE06": 0.91, "DD-PBE0": 0.9, "HISS": 0.88, "HSE06, relaxed": 0.9}, "barrier_eV": {"r²SCAN": 1.63, "HSE06": 1.66, "DD-PBE0": 1.67, "HISS": 1.69, "HSE06, relaxed": 1.66}, "barrier's_range_across_methods": {"eV": 0.06, "percent_of_their_mean": 4}, "zero-point_change_eV": 0.0, "rates": {"100 °C": {"prefactor_THz": 6.4, "log10_of_the_rate_per_second": {"r²SCAN": -9.2, "HSE06": -9.7, "DD-PBE0": -9.7, "HISS": -10.0, "HSE06, relaxed": -9.6}, "range_in_decades": 0.8}, "250 °C": {"prefactor_THz": 6.9, "log10_of_the_rate_per_second": {"r²SCAN": -2.9, "HSE06": -3.2, "DD-PBE0": -3.2, "HISS": -3.4, "HSE06, relaxed": -3.2}, "range_in_decades": 0.6}, "400 °C": {"prefactor_THz": 7.1, "log10_of_the_rate_per_second": {"r²SCAN": 0.7, "HSE06": 0.4, "DD-PBE0": 0.4, "HISS": 0.2, "HSE06, relaxed": 0.4}, "range_in_decades": 0.5}}}, {"hop": "F moves to another place", "its_move_Å": 2.92, "its_metals": {"kept": "none", "lost": "In2Ga", "gained": "GaZn"}, "saddles_on_the_way": 1, "film's_change": {"furthest_move": "F by 2.92 Å", "move_over_0.5_Å": "1 F, 3 O, 1 Zn and 2 Ga", "bonds_broken": "1 Ga–O and 2 Zn–O"}, "saddle": {"its_unstable_mode_moves_most": "F", "its_anions": [{"atom": "F", "its_metals_(and_how_many_O_each_has)": "Zn at 1.98 Å (3 O), Ga at 2.29 Å (4 O), Ga at 2.33 Å (3 O)", "Bader_charge_e": -0.81}], "atoms_within_3.5_Å_of_the_moving_F_xyz": "F 0.00 0.00 0.00; Zn 1.67 -0.68 0.82; Ga -0.20 1.49 -1.73; Ga -0.21 -1.33 -1.90; O 0.72 0.06 -2.38; O -2.02 1.27 -1.18; O 0.55 -1.81 1.95; O -2.28 -0.39 1.59; O 2.60 0.95 1.40; Zn -0.90 -0.80 2.87; In -2.72 1.36 0.75; O 1.03 2.75 -1.16; O -1.55 -2.49 -1.57; O 2.99 -1.52 -0.34", "imaginary_wavenumber_cm⁻¹": 145}, "end": {"it_is": "a fluoride ion", "its_anions": [{"atom": "F", "its_metals_(and_how_many_O_each_has)": "Ga at 1.88 Å (3 O), Zn at 2.04 Å (3 O)", "Bader_charge_e": -0.79}]}, "end_over_the_start_eV": {"r²SCAN": 1.47, "HSE06": 1.43, "DD-PBE0": 1.42, "HISS": 1.38, "HSE06, relaxed": 1.42}, "barrier_eV": {"r²SCAN": 1.67, "HSE06": 1.64, "DD-PBE0": 1.64, "HISS": 1.64, "HSE06, relaxed": 1.64}, "barrier's_range_across_methods": {"eV": 0.04, "percent_of_their_mean": 2}, "zero-point_change_eV": 0.01, "rates": {"100 °C": {"prefactor_THz": 15.0, "log10_of_the_rate_per_second": {"r²SCAN": -9.4, "HSE06": -9.0, "DD-PBE0": -9.0, "HISS": -8.9, "HSE06, relaxed": -9.0}, "range_in_decades": 0.5}, "250 °C": {"prefactor_THz": 17.0, "log10_of_the_rate_per_second": {"r²SCAN": -2.9, "HSE06": -2.6, "DD-PBE0": -2.6, "HISS": -2.5, "HSE06, relaxed": -2.6}, "range_in_decades": 0.4}, "400 °C": {"prefactor_THz": 19.0, "log10_of_the_rate_per_second": {"r²SCAN": 0.7, "HSE06": 1.0, "DD-PBE0": 1.0, "HISS": 1.0, "HSE06, relaxed": 1.0}, "range_in_decades": 0.3}}}], "barriers_of_the_other_hops_that_were_found,_in_r²SCAN_at_the_lower_cutoff_eV": [2.0, 2.04, 2.27, 2.44], "notes": ["r²SCAN's search also met a minimum 0.11 eV under the start, with the defect 3.1 Å away and 2 of the atoms moved by over 0.5 Å."]}], "note_on_the_runs": "A run of rough relaxations has up to four, with the time of all and the steps of the longest.", "run_times": ["rough r²SCAN relaxations of a search, in our DFT code, 6 runs (175 atoms): 143 to 735 s each on 4 vCPUs (AMD EPYC).", "rough r²SCAN bands, with their saddles and descents, in our DFT code, 22 runs (175 atoms): 908 to 7,731 s each on 4 vCPUs (AMD EPYC, AMD EPYC 9755, Intel Xeon).", "r²SCAN saddle search and single point, in our DFT code, 2 runs (175 atoms): 273 to 406 s each on 8 vCPUs (AMD EPYC 9755).", "single points in HSE06, DD-PBE0, HISS, with the search for lower states, in our DFT code, 4 runs (175 atoms): 39 to 52 s each on one H100.", "HSE06 saddle search and single point, in our DFT code, 2 runs (175 atoms): 27 to 34 s each on one H100.", "r²SCAN relaxation and single point, in our DFT code, 2 runs (175 atoms): 263 to 282 s each on 8 vCPUs (AMD EPYC 9755).", "HSE06 relaxation and single point, in our DFT code, 2 runs (175 atoms): 33 to 35 s each on one H100.", "the whole cell's rough r²SCAN force constants, by finite differences, in our DFT code, 3 runs (175 atoms): 220 to 269 s each on one H100."]}